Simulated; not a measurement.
{"material": "F-43m YNiSb(100) on P4/nmm PrOBr(001)", "family": "junctions of semiconductors and insulators", "design": {"substrate": "PrOBr", "film": "YNiSb", "fit": 1}, "method": "One abrupt interface between two stoichiometric slabs in vacuum, at 0 K, with the film strained to the substrate. Indices are on the axes of each space group's standard setting. Each crystal was relaxed beforehand in r²SCAN+rVV10 in VASP. The learned potential PET-MAD ranked its faces and endings, and with D3 chose the arrangement, and but for magnetic metals and some other magnets set the film's thinning and inner displacements and each slab's far face, which DFT holds as they are. r²SCAN+rVV10 in our DFT code (PAW, 480 eV, dipole correction) relaxed up to 6 Å on each side of the interface, and the same atoms of each slab alone, for up to three pairs of endings. The values are those of the pair with the highest work of separation less the cost of its two cuts, which is the potential's less what the bare slabs gain in DFT. Band edges are those of the unstrained bulk crystals in HSE06, plus any spin–orbit shift from r²SCAN in VASP, lined up by the atoms' potentials in each slab's middle, and followed to the interface along any field there.", "check_against_measurements": {"summary": "The valence offsets were compared with published measurements on 103 pairs, whatever face was measured, and the conduction offsets on 40, many of them derived from measured gaps. They were 0.91 and 0.93 eV off (root mean square). Half of the valence offsets were within 0.38 eV, but 19 missed by over 1 eV, and the worst by 3.9 eV. Sorted afterwards, those with a face that is said to be made neutral by a partly filled plane, or with a warning of a field, did no better than predicting no change, and those with a gap of over 6 eV were about 1.2 eV off. The work and the dipole are unchecked. About a fifth of the library was added after this comparison: most of its magnets, ordered alloys and semimetals, every crystal of over 24 atoms, and those with Pr, Nd or a noble gas.", "properties": {"valence offset": {"bar": "missed, with a mean error in a change of 0.92 eV, against a bar of 0.35 and 1.76 for predicting no change", "least_change_taken_as_resolved": "0.95 eV"}, "conduction offset": {"bar": "missed, with a mean error in a change of 0.70 eV, against a bar of 0.35 and 1.42 for predicting no change", "least_change_taken_as_resolved": "0.95 eV"}}}, "known_limit": "Our DFT code often warns that a k-mesh, which is shifted off Γ, lacks the crystal's symmetry. For 107 bulk crystals with that warning, the HSE06 gaps were within 0.1 eV of VASP's. Its effect on the slabs is untested.", "warnings": ["The 4f electrons of Pr are held in the core, as for a trivalent atom, by pslibrary's PAW files with an added f projector that was set by agreement with VASP.", "In real PrOBr, 4f levels can lie inside this gap, which may then be narrower by over 1 eV, with a higher valence edge, and neither code has them.", "Nothing tests how far the two crystals would react in time, or whether this interface could be grown. Other faces, endings or oxygen contents can give very different values."], "caution": "Some of these results are doubtful; see the notes after them.", "substrate": {"formula": "PrOBr", "space_group": "P4/nmm", "lattice_lengths_A": [4.102, 4.102, 7.367], "face": "(001)", "cells_in_the_ending": 1, "outer_planes_before_relaxing": "Br, Pr at 1.5 Å, O₂ at 2.7 Å", "on_the_relaxed_bare_face": "each element's outermost atom lies at a depth of 0.0 Å for Br, 1.6 Å for Pr and 2.8 Å for O", "hse06_gap_eV": 5.38, "r2scan_rvv10_gap_without_spin_orbit_coupling_eV": 4.8, "spin_orbit_coupling_included": true, "bare_ionisation_energy_eV": 7.69, "bare_electron_affinity_eV": 2.31}, "film": {"formula": "YNiSb", "space_group": "F-43m", "lattice_lengths_A": [6.312, 6.312, 6.312], "face": "(100)", "cells_in_the_ending": 2, "outer_planes_before_relaxing": "Ni, Y₂Sb₂ at 1.6 Å", "on_the_relaxed_bare_face": "each element's outermost atom lies at a depth of 0.0 Å for Ni, 0.9 Å for Sb and 1.0 Å for Y", "note": "The lattice lengths are the unstrained crystal's, and the bare levels the strained film's.", "hse06_gap_eV": 0.4, "r2scan_rvv10_gap_without_spin_orbit_coupling_eV": 0.4, "spin_orbit_coupling_included": true, "bare_ionisation_energy_eV": 3.94, "bare_electron_affinity_eV": 3.54}, "fit": "4 cells of YNiSb(100) on 5 of PrOBr(001), with [01-1] along [120], in 84.1 Å² and 174 atoms; the film is strained by +2.8% and +2.8% in the plane and −1.0% along its normal", "values": {"valence_offset_eV": 4.09, "conduction_offset_eV": -0.88, "work_of_separation_J_per_m2": 0.42, "shortest_distance_across_A": 2.46, "interface_dipole_eV": 0.34, "alignment": "straddling (type I), with the lower conduction edge in YNiSb and the higher valence edge in YNiSb"}, "standard_errors": {}, "definitions": {"valence_offset_eV": "The film's valence edge less the substrate's.", "conduction_offset_eV": "The film's conduction edge less the substrate's.", "work_of_separation_J_per_m2": "The energy to part the interface into two relaxed slabs, with the film still strained.", "shortest_distance_across_A": "The shortest distance between an atom of the substrate and one of the film.", "interface_dipole_eV": "How far joining raises the film's levels against the substrate's, from where a common vacuum level puts them."}, "search": ["the learned potential PET-MAD, with D3's dispersion, relaxed 32 placings, and has a work of separation of 0.59 J/m² for this one", "PrOBr ends, before relaxing and in one cell of its face, in Br, Pr at 1.5 Å, O₂ at 2.7 Å", "YNiSb(100) is made neutral by a partly filled outer plane, and ends, before relaxing and in 2 cells of its face, in Ni, Y₂Sb₂ at 1.6 Å", "the potential has no spin, and was given La in place of Pr"], "other_endings": [], "bonding": "shortest distance across 2.46 Å (Ni–Br, the film's atom first); contacts within 1.17 times their covalent radii and 0.7 Å of both atoms' shortest: Ni–Br 2.4 per nm² at 2.46 Å, Y–Br 2.4 per nm² at 3.22 Å", "structure": {"cell_A": [[4.102, 8.205, 0.0], [-8.205, 4.102, 0.0], [0.0, 0.0, 57.6]], "symbols": "Br Pr O O Pr Br Br Pr O O Pr Br Br Pr O O Pr Br Br Pr O O Pr Br Br Pr O O Pr Br Br Pr O O Pr Br Br Pr O O Pr Br Br Pr O O Pr Br Br Pr O O Pr Br Br Pr O O Pr Br Br Pr O O Pr Br Br Pr O O Pr Br Br Pr O O Pr Br Br Pr O O Pr Br Br Pr O O Pr Br Ni Y Sb Y Sb Ni Ni Y Sb Y Sb Ni Ni Y Sb Y Sb Ni Ni Y Sb Y Sb Ni Ni Y Sb Y Sb Ni Ni Y Sb Y Sb Ni Ni Y Sb Y Sb Ni Ni Y Sb Y Sb Ni Ni Y Sb Y Sb Ni Ni Y Sb Y Sb Ni Ni Y Sb Y Sb Ni Ni Y Sb Y Sb Ni Ni Y Sb Y Sb Ni Ni Y Sb Y Sb Ni", "substrate_atoms": 90, "positions_from_the_learned_potential_A": [[-2.05, 4.1, 7.1], [-4.1, 6.15, 8.71], [-4.1, 4.1, 9.92], [-2.05, 6.15, 9.92], [-2.05, 4.1, 11.14], [-4.1, 6.15, 12.65], [-2.05, 4.1, 14.66], [-4.1, 6.15, 16.15], [-4.1, 4.1, 17.34], [-2.05, 6.15, 17.34], [-2.05, 4.1, 18.52], [-4.1, 6.15, 20.02], [-2.05, 4.1, 22.03], [-4.11, 6.14, 23.47], [-4.1, 4.09, 24.71], [-2.05, 6.15, 24.72], [-2.06, 4.09, 25.86], [-4.09, 6.0, 27.47], [-2.05, 8.21, 7.1], [-4.1, 10.25, 8.71], [-4.1, 8.21, 9.92], [-2.05, 10.26, 9.92], [-2.05, 8.21, 11.14], [-4.1, 10.26, 12.65], [-2.05, 8.2, 14.66], [-4.1, 10.26, 16.15], [-4.1, 8.2, 17.34], [-2.05, 10.26, 17.34], [-2.05, 8.2, 18.52], [-4.1, 10.26, 20.02], [-2.05, 8.2, 22.03], [-4.12, 10.28, 23.48], [-4.1, 8.21, 24.74], [-2.06, 10.26, 24.73], [-2.04, 8.22, 25.86], [-4.24, 10.18, 27.67], [-6.15, 4.1, 7.1], [0.0, 2.05, 8.71], [-8.2, 4.1, 9.92], [-6.15, 6.15, 9.92], [-6.15, 4.1, 11.14], [-0.0, 2.05, 12.65], [-6.15, 4.1, 14.66], [-0.0, 2.05, 16.15], [0.0, 0.0, 17.34], [-6.15, 6.15, 17.34], [-6.15, 4.1, 18.52], [-0.0, 2.05, 20.02], [-6.15, 4.1, 22.03], [0.01, 2.03, 23.48], [-8.2, 4.1, 24.79], [-6.15, 6.14, 24.74], [-6.14, 4.09, 25.94], [0.15, 2.13, 27.67], [2.05, 4.1, 7.1], [0.0, 6.15, 8.71], [0.01, 4.1, 9.92], [2.06, 6.15, 9.92], [2.05, 4.1, 11.14], [-0.0, 6.15, 12.65], [2.05, 4.1, 14.66], [-0.0, 6.15, 16.15], [-0.0, 4.1, 17.34], [2.05, 6.15, 17.34], [2.05, 4.1, 18.52], [-0.0, 6.15, 20.02], [2.05, 4.1, 22.03], [0.01, 6.16, 23.47], [0.01, 4.1, 24.74], [2.05, 6.17, 24.74], [-6.15, 8.2, 25.89], [-0.01, 6.31, 27.47], [2.05, 8.21, 7.1], [-4.1, 2.05, 8.71], [0.01, 8.21, 9.92], [-2.05, 2.05, 9.92], [2.05, 8.21, 11.14], [-4.1, 2.05, 12.65], [2.05, 8.2, 14.66], [-4.1, 2.05, 16.15], [-0.0, 8.2, 17.34], [-2.05, 2.05, 17.34], [2.05, 8.2, 18.52], [-4.1, 2.05, 20.02], [2.05, 8.2, 22.03], [-4.1, 2.05, 23.45], [0.01, 8.22, 24.71], [-2.03, 2.05, 24.74], [2.04, 8.22, 25.94], [-0.0, 10.25, 27.54], [-2.04, 6.15, 50.5], [-7.12, 6.24, 49.43], [-4.08, 7.17, 49.5], [-3.1, 4.01, 49.43], [-6.15, 3.08, 49.5], [-1.01, 3.07, 47.89], [-5.12, 5.12, 47.89], [0.01, 5.13, 46.35], [-3.07, 4.09, 46.34], [-4.08, 7.17, 46.35], [-7.16, 6.16, 46.34], [-2.04, 6.15, 44.8], [0.01, 10.25, 44.8], [-7.17, 6.15, 43.24], [-4.09, 7.17, 43.24], [-3.07, 4.09, 43.24], [0.01, 5.12, 43.24], [-1.02, 3.07, 41.67], [-5.12, 5.12, 41.67], [-2.04, 11.27, 40.11], [-3.07, 4.09, 40.11], [-4.09, 7.17, 40.11], [-7.17, 6.15, 40.11], [-2.04, 6.15, 38.55], [0.01, 10.25, 38.55], [-7.17, 6.15, 36.99], [-4.09, 7.17, 36.99], [-3.07, 4.09, 36.99], [0.01, 5.12, 36.99], [-1.02, 3.07, 35.43], [-5.12, 5.12, 35.43], [-6.15, 3.09, 33.86], [-3.06, 4.09, 33.88], [2.06, 9.21, 33.86], [1.01, 2.05, 33.85], [-2.04, 6.14, 32.35], [0.01, 10.25, 32.3], [0.9, 2.11, 30.67], [-4.12, 7.16, 30.85], [-2.98, 4.04, 30.77], [-6.11, 3.18, 30.7], [-5.04, 5.16, 29.5], [-8.19, 4.1, 50.5], [-0.97, 8.29, 49.43], [-2.03, 1.02, 49.5], [-5.15, 10.17, 49.43], [0.01, 5.13, 49.5], [-3.06, 9.23, 47.89], [1.04, 7.17, 47.89], [-6.15, 3.08, 46.35], [-5.12, 10.24, 46.34], [2.07, 9.22, 46.35], [-1.01, 8.21, 46.34], [-4.09, 12.3, 44.8], [-6.14, 8.2, 44.8], [-1.02, 8.2, 43.24], [2.06, 9.22, 43.24], [-5.12, 10.25, 43.24], [-2.04, 11.27, 43.24], [-3.07, 9.22, 41.67], [1.04, 7.17, 41.67], [0.01, 5.12, 40.11], [-5.12, 10.25, 40.11], [2.06, 9.22, 40.11], [-1.02, 8.2, 40.11], [-4.09, 12.3, 38.55], [-6.14, 8.2, 38.55], [-1.02, 8.2, 36.99], [2.06, 9.22, 36.99], [-5.12, 10.25, 36.99], [-2.04, 11.27, 36.99], [-3.07, 9.22, 35.43], [1.04, 7.17, 35.43], [0.02, 5.13, 33.91], [-5.1, 10.24, 33.85], [-4.1, 7.17, 33.91], [-1.03, 8.21, 33.88], [-4.09, 12.3, 32.26], [-6.14, 8.2, 32.34], [-1.11, 8.26, 30.77], [2.02, 9.12, 30.7], [-4.99, 10.18, 30.67], [0.03, 5.13, 30.85], [0.95, 7.14, 29.5]], "relaxed_positions_A": [[-2.05, 4.1, 7.1], [-4.1, 6.15, 8.71], [-4.1, 4.1, 9.92], [-2.05, 6.15, 9.92], [-2.05, 4.1, 11.14], [-4.1, 6.15, 12.65], [-2.05, 4.1, 14.66], [-4.1, 6.15, 16.15], [-4.1, 4.1, 17.34], [-2.05, 6.15, 17.34], [-2.05, 4.1, 18.52], [-4.1, 6.15, 20.02], [-2.05, 4.1, 22.03], [-4.11, 6.15, 23.52], [-4.1, 4.09, 24.68], [-2.05, 6.15, 24.69], [-2.06, 4.09, 25.86], [-4.05, 6.0, 27.38], [-2.05, 8.21, 7.1], [-4.1, 10.25, 8.71], [-4.1, 8.21, 9.92], [-2.05, 10.26, 9.92], [-2.05, 8.21, 11.14], [-4.1, 10.26, 12.65], [-2.05, 8.2, 14.66], [-4.1, 10.26, 16.15], [-4.1, 8.2, 17.34], [-2.05, 10.26, 17.34], [-2.05, 8.2, 18.52], [-4.1, 10.26, 20.02], [-2.05, 8.2, 22.03], [-4.11, 10.28, 23.55], [-4.11, 8.21, 24.72], [-2.06, 10.27, 24.73], [-2.04, 8.22, 25.86], [-4.25, 10.17, 27.55], [-6.15, 4.1, 7.1], [0.0, 2.05, 8.71], [-8.2, 4.1, 9.92], [-6.15, 6.15, 9.92], [-6.15, 4.1, 11.14], [0.0, 2.05, 12.65], [-6.15, 4.1, 14.66], [0.0, 2.05, 16.15], [0.0, 0.0, 17.34], [-6.15, 6.15, 17.34], [-6.15, 4.1, 18.52], [0.0, 2.05, 20.02], [-6.15, 4.1, 22.03], [0.01, 2.03, 23.55], [-8.2, 4.1, 24.79], [-6.15, 6.15, 24.72], [-6.13, 4.1, 25.96], [0.15, 2.13, 27.55], [2.05, 4.1, 7.1], [0.0, 6.15, 8.71], [0.01, 4.1, 9.92], [2.06, 6.15, 9.92], [2.05, 4.1, 11.14], [0.0, 6.15, 12.65], [2.05, 4.1, 14.66], [0.0, 6.15, 16.15], [0.0, 4.1, 17.34], [2.05, 6.15, 17.34], [2.05, 4.1, 18.52], [0.0, 6.15, 20.02], [2.05, 4.1, 22.03], [0.01, 6.16, 23.52], [0.01, 4.1, 24.72], [2.04, 6.16, 24.72], [-6.15, 8.2, 25.89], [-0.05, 6.31, 27.39], [2.05, 8.21, 7.1], [-4.1, 2.05, 8.71], [0.01, 8.21, 9.92], [-2.05, 2.05, 9.92], [2.05, 8.21, 11.14], [-4.1, 2.05, 12.65], [2.05, 8.2, 14.66], [-4.1, 2.05, 16.15], [0.0, 8.2, 17.34], [-2.05, 2.05, 17.34], [2.05, 8.2, 18.52], [-4.1, 2.05, 20.02], [2.05, 8.2, 22.03], [-4.1, 2.05, 23.52], [-0.0, 8.22, 24.68], [-2.04, 2.04, 24.73], [2.02, 8.21, 25.96], [0.0, 10.26, 27.42], [-2.04, 6.15, 50.47], [-7.12, 6.24, 49.4], [-4.08, 7.18, 49.47], [-3.11, 4.02, 49.4], [-6.15, 3.08, 49.47], [-1.02, 3.07, 47.86], [-5.12, 5.13, 47.86], [0.0, 5.13, 46.32], [-3.07, 4.09, 46.31], [-4.09, 7.17, 46.32], [-7.16, 6.16, 46.31], [-2.04, 6.15, 44.77], [0.01, 10.25, 44.77], [-7.17, 6.15, 43.21], [-4.09, 7.17, 43.21], [-3.07, 4.1, 43.21], [0.01, 5.12, 43.21], [-1.02, 3.07, 41.64], [-5.12, 5.12, 41.64], [-2.04, 11.28, 40.08], [-3.07, 4.1, 40.08], [-4.09, 7.17, 40.08], [-7.17, 6.15, 40.08], [-2.04, 6.15, 38.52], [0.01, 10.25, 38.52], [-7.17, 6.15, 36.96], [-4.09, 7.17, 36.96], [-3.07, 4.1, 36.96], [0.01, 5.12, 36.96], [-1.02, 3.07, 35.4], [-5.12, 5.12, 35.4], [-6.15, 3.09, 33.83], [-3.06, 4.09, 33.85], [2.06, 9.21, 33.83], [1.02, 2.05, 33.82], [-2.04, 6.15, 32.33], [0.01, 10.25, 32.28], [0.93, 2.09, 30.68], [-4.12, 7.16, 30.78], [-3.0, 4.06, 30.76], [-6.12, 3.14, 30.66], [-5.07, 5.15, 29.46], [-8.2, 4.1, 50.47], [-0.97, 8.29, 49.4], [-2.03, 1.02, 49.47], [-5.16, 10.17, 49.4], [0.0, 5.13, 49.47], [-3.07, 9.23, 47.86], [1.04, 7.18, 47.86], [-6.15, 3.08, 46.32], [-5.12, 10.24, 46.31], [2.07, 9.22, 46.32], [-1.01, 8.21, 46.31], [-4.09, 12.3, 44.77], [-6.15, 8.2, 44.77], [-1.02, 8.2, 43.21], [2.06, 9.22, 43.21], [-5.12, 10.25, 43.21], [-2.04, 11.28, 43.21], [-3.07, 9.22, 41.64], [1.03, 7.17, 41.64], [0.01, 5.12, 40.08], [-5.12, 10.25, 40.08], [2.06, 9.22, 40.08], [-1.02, 8.2, 40.08], [-4.09, 12.3, 38.52], [-6.15, 8.2, 38.52], [-1.02, 8.2, 36.96], [2.06, 9.22, 36.96], [-5.12, 10.25, 36.96], [-2.04, 11.28, 36.96], [-3.07, 9.22, 35.4], [1.03, 7.17, 35.4], [0.02, 5.13, 33.87], [-5.11, 10.25, 33.82], [-4.1, 7.17, 33.87], [-1.03, 8.21, 33.84], [-4.1, 12.3, 32.25], [-6.15, 8.2, 32.31], [-1.09, 8.24, 30.76], [2.03, 9.16, 30.66], [-5.01, 10.2, 30.68], [0.03, 5.14, 30.78], [0.99, 7.14, 29.46]], "largest_force_eV_per_A": 0.055}, "notes_on_the_results": {"warnings": ["In the slab of YNiSb, the elements' potentials have shifted from the bulk's by amounts that differ by 0.34 eV, and their mean places its edges.", "YNiSb's bare levels, and so the dipole, are those of its partly filled plane, and may be far from a real surface's. So may the line-up, where the crystals hardly bond."]}, "run_times": ["structure search with the learned potential PET-MAD and D3 (174 atoms): 350 s on 16 vCPUs (AMD EPYC).", "r²SCAN+rVV10 potentials and edges of a bulk crystal in our DFT code, 2 runs (3 to 6 atoms): 7 to 11 s each on 16 vCPUs (AMD EPYC, Intel Xeon).", "HSE06 band edges of a bulk crystal in our DFT code (6 atoms): 23 s on 16 vCPUs (AMD EPYC).", "HSE06 band edges of a bulk crystal in our DFT code (3 atoms): 7 s on 16 vCPUs (AMD EPYC).", "r²SCAN+rVV10 relaxation of a slab in our DFT code, 3 runs (84 to 174 atoms): 95 to 1,123 s each on 16 vCPUs (AMD EPYC, Intel Xeon).", "r²SCAN+rVV10 single point of a slab in our DFT code, 3 runs (84 to 174 atoms): 37 to 204 s each on 16 vCPUs (AMD EPYC, Intel Xeon)."]}